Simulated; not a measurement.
{"material": "amorphous Sb₂₂Ge₁₀Se₆₈", "family": "chalcogenide glasses", "design": {"Ge": 10, "As": 0, "Sb": 22, "Si": 0, "Ga": 0, "chalcogens": {"Se": 100}}, "nominal_atomic_percent": {"Sb": 22, "Ge": 10, "Se": 68.0}, "method": "One small cell of this glass. Two learned potentials were used, both NEPs fitted to r²SCAN-D3. The second is the first, fitted further with 1,739 structures of Sb with S, Se or Te. The second quenched this cell from the melt, at the density of its own larger glasses. The first's quench, which is also among the runs, only gave the glass's own record its density. r²SCAN-D3 in the DFT code relaxed the atoms without spin, with the volume held, and HSE06 was run on the result. A gap lies between a cell's highest filled and lowest empty levels at Γ. The gap without tail states leaves about four orbitals per hundred atoms out of each band. The formation energy is from the elements' crystals, with no correction. The quench is many orders of magnitude faster than any real melt's, and the glass has no hydrogen or pores, so a deposited film may be denser or lighter. This composition may crystallise or unmix when it is really melted. The potentials' structures are approximate, which can leave the gaps a little too narrow, and the second's haven't been compared with measurements.", "check_against_measurements": "None of these values has been checked against measurements.", "atoms_in_the_cell": {"Ge": 8, "Sb": 18, "Se": 55}, "shows_crystalline_order": false, "formation_energy_ev_per_atom": -0.15, "r2scan_gap_ev": null, "r2scan_gap_without_tail_states_ev": 1.666, "hse06_gap_ev": null, "hse06_gap_without_tail_states_ev": 2.194, "relaxation": {"converged": true, "largest_force_left_ev_per_angstrom": 0.018}, "structure_from_the_learned_potential": {"cubic_cell_side_angstrom": 13.657, "positions_angstrom": {"Ge": [[10.235, 7.503, 2.536], [3.201, 0.498, 13.21], [11.885, 9.999, 2.233], [3.023, 8.177, 9.068], [13.326, 0.266, 13.13], [5.634, 3.617, 6.224], [5.701, 13.634, 2.109], [4.571, 7.318, 1.542]], "Sb": [[12.57, 2.975, 4.154], [9.823, 12.968, 12.199], [1.765, 5.363, 11.13], [1.166, 7.705, 2.162], [6.883, 8.818, 3.177], [11.339, 7.982, 11.023], [6.37, 3.624, 11.674], [12.891, 12.649, 8.305], [8.433, 1.474, 9.494], [6.412, 9.331, 10.378], [1.468, 1.833, 6.945], [6.999, 12.903, 6.074], [2.549, 4.259, 4.08], [10.802, 13.141, 4.618], [9.64, 4.071, 6.709], [9.193, 9.84, 7.753], [9.794, 4.739, 12.918], [12.232, 4.415, 9.545]], "Se": [[4.242, 12.463, 11.907], [3.888, 5.164, 0.782], [0.148, 10.308, 9.214], [5.194, 11.238, 4.896], [1.484, 7.937, 10.854], [3.569, 4.789, 6.425], [12.909, 5.069, 11.969], [11.271, 5.722, 1.32], [4.73, 1.746, 0.862], [12.447, 12.21, 2.755], [7.051, 12.18, 0.815], [10.067, 10.159, 10.186], [1.472, 13.385, 0.938], [4.764, 7.438, 3.893], [4.475, 6.259, 9.279], [4.208, 10.206, 9.271], [0.389, 1.155, 11.012], [0.18, 5.149, 4.761], [8.406, 6.838, 3.837], [3.991, 12.537, 3.381], [2.003, 1.726, 4.404], [5.119, 11.121, 13.594], [0.995, 4.786, 8.703], [9.845, 0.681, 0.771], [8.769, 11.607, 4.357], [10.224, 4.15, 4.175], [13.366, 9.122, 0.558], [0.021, 9.039, 7.256], [7.839, 11.978, 8.412], [3.036, 8.935, 0.869], [10.793, 1.042, 10.527], [11.722, 11.429, 6.335], [7.441, 4.252, 0.292], [7.265, 8.182, 8.232], [5.435, 7.073, 11.303], [9.75, 9.528, 1.295], [12.501, 2.02, 6.623], [8.393, 4.071, 10.056], [2.497, 2.07, 11.559], [9.112, 7.082, 12.039], [5.486, 2.227, 8.202], [6.97, 1.099, 11.712], [11.844, 8.46, 4.062], [11.876, 1.862, 0.57], [7.296, 5.253, 6.554], [1.509, 12.91, 7.144], [7.218, 1.154, 3.57], [2.151, 8.133, 6.847], [11.279, 6.717, 8.765], [8.99, 1.552, 6.653], [5.739, 2.974, 3.917], [4.655, 0.371, 7.099], [6.684, 7.919, 0.718], [12.194, 11.925, 12.561], [1.519, 5.446, 0.825]]}}, "structure_relaxed_by_dft": {"cubic_cell_side_angstrom": 13.657, "positions_angstrom": {"Ge": [[10.382, 7.442, 2.586], [3.225, 0.408, 13.099], [11.877, 10.085, 2.326], [3.018, 8.092, 9.194], [13.407, 0.005, 12.987], [5.629, 3.836, 5.938], [5.508, 13.616, 2.251], [4.581, 7.504, 1.626]], "Sb": [[12.614, 3.052, 4.071], [9.693, 13.14, 12.509], [1.681, 5.459, 11.131], [1.091, 7.856, 2.22], [7.164, 8.801, 3.172], [11.416, 7.776, 10.645], [6.369, 3.73, 12.284], [13.098, 12.765, 7.987], [8.012, 1.52, 9.993], [6.502, 9.13, 10.402], [1.66, 1.709, 6.567], [7.047, 12.892, 5.963], [2.391, 4.676, 4.048], [10.914, 13.275, 4.681], [9.566, 3.588, 6.576], [9.046, 9.497, 7.569], [9.87, 4.938, 13.047], [12.26, 4.169, 9.403]], "Se": [[4.426, 12.646, 11.636], [3.816, 5.374, 0.798], [0.269, 10.673, 9.285], [5.271, 11.178, 4.856], [1.543, 8.061, 11.029], [3.61, 4.986, 6.362], [12.806, 5.005, 11.792], [11.455, 5.714, 1.407], [4.413, 1.693, 1.053], [12.491, 12.262, 2.797], [6.843, 12.105, 1.005], [10.224, 9.987, 9.801], [1.583, 12.832, 0.601], [5.017, 7.393, 3.934], [4.395, 6.119, 9.488], [4.366, 10.007, 9.202], [0.62, 0.792, 10.875], [0.008, 5.293, 4.893], [8.522, 6.682, 3.759], [3.882, 12.601, 3.655], [2.097, 2.086, 4.044], [5.081, 11.191, 13.326], [1.021, 4.729, 8.694], [10.214, 1.042, 0.884], [8.718, 11.998, 4.08], [10.062, 3.668, 4.07], [13.325, 9.263, 0.614], [13.478, 8.849, 7.888], [7.631, 11.636, 8.134], [3.012, 9.148, 1.131], [10.492, 0.928, 10.551], [11.498, 11.48, 6.442], [7.623, 4.659, 0.693], [7.297, 7.793, 8.368], [5.376, 7.008, 11.454], [9.76, 9.486, 1.395], [12.644, 2.05, 6.502], [8.065, 4.132, 10.333], [2.292, 2.165, 11.805], [9.309, 7.263, 12.083], [5.651, 2.307, 7.79], [7.058, 1.22, 12.411], [11.903, 8.519, 4.107], [12.291, 1.91, 0.27], [7.456, 5.105, 6.688], [1.458, 12.812, 6.339], [7.096, 1.214, 3.592], [1.923, 8.247, 7.053], [10.897, 6.26, 8.587], [8.922, 1.097, 6.909], [5.934, 3.301, 3.626], [4.786, 0.348, 7.0], [6.6, 8.187, 0.665], [11.984, 11.87, 12.525], [1.449, 5.615, 0.75]]}}, "notes_on_the_results": {"why_null": "Values of r2scan_gap_ev and hse06_gap_ev that aren't known to be sound are left out."}, "run_times": ["the first learned potential's quench at 0.5 K/ps in LAMMPS, 4 melts to a run, 4 runs (400 atoms): 6,045 to 6,534 s each on 4 vCPUs (AMD EPYC).", "the second learned potential's quench at 0.5 K/ps in LAMMPS, 16 melts to a run: 5,256 s on 16 vCPUs (Intel Xeon).", "the second learned potential's quench of small cells in LAMMPS, 6 cells to a run: 135 s on 8 vCPUs (AMD EPYC).", "r²SCAN-D3 relaxation of the atoms in the DFT code, 6 cells to a run: 283 s on 16 vCPUs (AMD EPYC).", "HSE06 single point, 6 cells to a run: 305 s on 16 vCPUs (Intel Xeon).", "r²SCAN-D3 single point, 6 cells to a run: 111 s on 16 vCPUs (Intel Xeon)."]}